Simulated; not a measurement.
{"reaction": "PtCl3F3 + HCl → PtCl4F2 + HF", "what": "Protolysis in the gas: the Cl of HCl takes the place of F on Pt, and that leaves with its H.", "about": "One reaction of two uncharged molecules in the gas. The first is a precursor for atomic layer or chemical vapour deposition, a fragment of one or the product of its earlier exchanges, and the other a co-reactant, etchant, by-product or radical that it may meet. Such reactions run where doses overlap, and are only analogues of those on a surface. The reaction was listed by rule, so the same pair may react faster in another way, and its molecules may never have been made. Each is taken as a monomer, though some, such as BH3 and many of Al's, dimerise. Formulas show which atoms are joined, and no multiple bonds.", "method": {"program": "PySCF 2.15.1, in Gaussian basis sets with density fitting. Elements beyond Kr have scalar-relativistic core potentials, and lighter ones no relativity.", "search": "The learned potential OrbMol-v2 searched each molecule's shapes, conformers and spins. It sought the path from random guesses with the bonds half made, and by drawing the free molecules together, and followed each saddle down on both sides. Isomers of one complex are taken to interconvert freely.", "structures": "The lowest few forms of each molecule and the lowest path's saddles were relaxed in ωB97X-D3(BJ), in def2-TZVP with def2-SVP on C and H. So were that path's intermediates, and the reactants' complex and the deepest one where the potential binds them by over 34 kJ/mol, in one whole spin. That functional also gave the harmonic vibrations (by finite differences), the dipoles, the Mayer bond orders and the Hirshfeld charges, whose free atoms are spherical, spin-restricted Hartree–Fock ones.", "energies": "Single points on those structures in def2-TZVPD, with no counterpoise correction. ωB97M-V is the main method, and each molecule has the spin that is lowest in it. Open shells are unrestricted, and so is a singlet saddle, pair's complex or molecule with a partly filled d shell, where ωB97X-D3(BJ) finds that lower. Those states were tested for stability only in that functional, from which the others start. The d⁰ molecules of Cr, Ru and Os were tested too, unless a doubt says otherwise, but are taken as open shells only where all four functionals prefer that by 8 kJ/mol or more, since exact exchange favours it. Other singlet molecules are restricted and untested. r²SCAN has no exact exchange, and usually puts barriers too low. Spin–orbit coupling is left out, but for the levels of free O, OH and halogen atoms, which are from separate first-order PBE0 runs in our DFT code.", "CCSD(T)": "On restricted Hartree–Fock orbitals with a frozen core, in def2-TZVPP, plus MP2's change on going to def2-QZVPP. It isn't extrapolated to a complete basis. Transition metals' outer s and p shells, and the d shells of Ga to Br and In to I, are correlated in these valence bases with no counterpoise correction, which overbinds their saddles and complexes (by up to 26 kJ/mol, or 39%, in a few tests in MP2).", "thermal_terms": "Ideal gases at 1 bar, of rigid rotors with unscaled harmonic vibrations, each in one conformer. The entropy of modes under about 100 cm⁻¹ is damped by Grimme's formula. All the methods share these terms.", "rates": "Transition-state theory from the free reactants over each saddle, with Eckart's tunnelling. That is in series with their meeting, as hard spheres 5 Å across, and with the products' parting, by detailed balance with such a meeting (or for a single product, with its falling apart at kT/h). They're forward rates, in the limit of high pressure, with any complex in a steady state. An error of 10 kJ/mol changes one eightfold at 300 °C. The shared entropies' error can be tenfold too, and isn't in the spread."}, "known_errors": ["Against measurements on small molecules, ωB97M-V missed three of our five marks. Its reaction enthalpies are off by 7 kJ/mol on average (8%) in 27 cases with no transition metal, which passed, and by 20 (24%) in 14 with one, which missed. Its 16 rates of abstraction are off threefold on average, which passed. Its 12 other rates are off twentyfold, and their changes between like cases by 106%, which missed. The worst are its only two of transition metals: Ti(NMe2)4 with NH3 is ten million times too slow, for no known reason, and Fe(CO)4 with H2, which changes spin, 20,000 times too fast. Its 20 activation energies are off by 7 kJ/mol (42%), which missed. In that order CCSD(T), which lacks that Ti case, is off by 6%, 16%, elevenfold, eightfold and 21%. Four more cases have no calculated rate. Nearly all the rates are of silanes and germanes, and none is of Mo, W, Ru, Rh or Ir, nor of an exchange between centres, a silylation, an addition to an oxo or a transfer of O.", "In 47 random cases with a rate, most of them small, a separate search from other random starts gave one over ten times higher in 1 (2%), by 300,000 times, and over ten times lower in 2.", "DFT refines only the potential's lowest saddle for a stage, unless that fails. "], "molecules": {"PtCl3F3": {"spin": "triplet", "other_spins_over_it_kJ_mol": {"singlet, as one determinant that mixes spins (⟨S²⟩ is 1.01 in ωB97M-V), so the pure spin's gap can be twice this": {"ωB97M-V": 0.4, "PW6B95-D3(BJ)": 0.7, "PBE0-D3(BJ)": 0.6, "r²SCAN-D4": 1.2}}, "reacting_bonds": ["Pt–F 1.86 Å, order 0.86"], "charges_e": ["Pt +0.75"], "dipole_D": 2.99, "symmetry_number": 1}, "HCl": {"spin": "singlet", "reacting_bonds": ["H–Cl 1.28 Å, order 0.99"], "dipole_D": 1.26, "symmetry_number": 1}, "PtCl4F2": {"spin": "triplet", "other_spins_over_it_kJ_mol": {"singlet, as one determinant that mixes spins (⟨S²⟩ is 1.01 in ωB97M-V), so the pure spin's gap can be twice this": {"ωB97M-V": 17.8, "PW6B95-D3(BJ)": 5.7, "PBE0-D3(BJ)": -1.9, "r²SCAN-D4": -33.3}}, "reacting_bonds": ["Pt–Cl 2.29 Å, order 0.63"], "charges_e": ["Pt +0.54"], "dipole_D": 0.0, "symmetry_number": 4}, "HF": {"spin": "singlet", "reacting_bonds": ["H–F 0.93 Å, order 0.97"], "dipole_D": 1.9, "symmetry_number": 1}}, "reaction_enthalpy_at_298_K_kJ_mol": {"ωB97M-V": -90.1, "PW6B95-D3(BJ)": -85.8, "PBE0-D3(BJ)": -78.9, "r²SCAN-D4": -34.1, "CCSD(T)": -87.4, "range": "56.0 kJ/mol, 74% of their mean size", "signs": "agree"}, "of_which_zero_point_kJ_mol": 3.6, "reaction_entropy_at_298_K_J_mol_K": -15.2, "ωB97M-V_reaction_free_energy_at_1_bar_kJ_mol": {"100 °C": -84.3, "200 °C": -82.8, "300 °C": -81.3, "400 °C": -79.8}, "paths": [{"whole_spin": "triplet", "tries": 216, "path": "The lowest that one search found. A lower one may exist.", "another_search": "Those tries were in two searches, and the other's path is 0.3 powers of ten slower at 300 °C in ωB97M-V.", "stages": [{"saddle_between": "the reactants' complex and the products' complex, by descents in DFT", "imaginary_mode_cm-1": "151i", "enthalpy_over_the_free_reactants_at_298_K_kJ_mol": {"ωB97M-V": -16.3, "PW6B95-D3(BJ)": -5.7, "PBE0-D3(BJ)": 1.0, "r²SCAN-D4": 33.1, "CCSD(T)": -1.0, "range": "49.4 kJ/mol, 433% of their mean size", "signs": "differ"}, "of_which_zero_point_kJ_mol": 6.6, "entropy_at_298_K_J_mol_K": -128.7, "parting": ["Pt–F 2.56 Å, order 0.13", "H–Cl 2.10 Å, order 0.10"], "forming": ["Pt–Cl 3.00 Å, order 0.21", "H–F 0.95 Å, order 0.88"], "other_bonds_between_the_two": ["Cl–Cl 2.52 Å, order 0.46"], "charge_on_the_first_reactants_atoms_e": -0.07, "spin_on_them": 1.38, "structure_Å": "Pt 0.00 0.00 0.00; Cl -1.59 -1.59 0.21; Cl 1.93 1.26 -0.39; Cl 1.65 -1.23 -0.78; F 0.56 -0.31 1.81; F -0.62 2.39 0.70; F -0.61 0.40 -1.78; Cl -2.79 0.48 0.99; H -1.50 2.14 0.95"}], "lowest_complexes_found": [{"what": "the products' complex", "enthalpy_over_the_free_reactants_at_298_K_kJ_mol": {"ωB97M-V": -127.3, "PW6B95-D3(BJ)": -121.8, "PBE0-D3(BJ)": -116.2, "r²SCAN-D4": -74.8, "range": "52.5 kJ/mol, 48% of their mean size", "signs": "agree"}, "entropy_at_298_K_J_mol_K": -134.0, "parting": ["Pt–F 3.46 Å, order 0.05", "H–Cl 3.10 Å, order 0.00"], "forming": ["Pt–Cl 2.29 Å, order 0.64", "H–F 0.95 Å, order 0.90"], "other_bonds_between_the_two": ["Cl–Cl 2.52 Å, order 0.50", "Cl–Cl 4.58 Å, order 0.12"], "charge_on_the_first_reactants_atoms_e": -0.19, "spin_on_them": 1.48}, {"what": "an intermediate that of the reacting bonds has only the old Pt–F and the new H–F, off the path that was found", "enthalpy_over_the_free_reactants_at_298_K_kJ_mol": {"ωB97M-V": -116.2, "PW6B95-D3(BJ)": -100.0, "PBE0-D3(BJ)": -99.2, "r²SCAN-D4": -69.8, "range": "46.4 kJ/mol, 48% of their mean size", "signs": "agree"}, "entropy_at_298_K_J_mol_K": -129.2, "parting": ["Pt–F 2.22 Å, order 0.23", "H–Cl 5.15 Å, order 0.00"], "forming": ["Pt–Cl 3.48 Å, order 0.03", "H–F 0.97 Å, order 0.85"], "other_bonds_between_the_two": ["Cl–Cl 2.53 Å, order 0.49", "Cl–Cl 2.53 Å, order 0.49"], "charge_on_the_first_reactants_atoms_e": -0.24, "spin_on_them": 0.98}, {"what": "the reactants' complex", "enthalpy_over_the_free_reactants_at_298_K_kJ_mol": {"ωB97M-V": -88.6, "PW6B95-D3(BJ)": -74.5, "PBE0-D3(BJ)": -76.9, "r²SCAN-D4": -46.7, "range": "41.9 kJ/mol, 58% of their mean size", "signs": "agree"}, "entropy_at_298_K_J_mol_K": -133.0, "parting": ["Pt–F 2.08 Å, order 0.38", "H–Cl 1.72 Å, order 0.35"], "forming": ["Pt–Cl 3.62 Å, order 0.04", "H–F 1.03 Å, order 0.65"], "other_bonds_between_the_two": ["Cl–Cl 2.57 Å, order 0.47"], "charge_on_the_first_reactants_atoms_e": -0.06, "spin_on_them": 1.4}]}], "rates": {"°C": [100, 200, 300, 400], "log10_rate_constant_cm3_per_molecule_and_s": {"ωB97M-V": [-11.0, -11.3, -11.5, -11.7], "PW6B95-D3(BJ)": [-12.4, -12.5, -12.5, -12.5], "PBE0-D3(BJ)": [-13.4, -13.2, -13.1, -13.0], "r²SCAN-D4": [-17.8, -16.8, -16.0, -15.5], "CCSD(T)": [-13.1, -13.0, -12.9, -12.9], "range": [6.8, 5.5, 4.5, 3.8]}, "ωB97M-V_log10_chance_per_collision": [-1.5, -2.0, -2.2, -2.4], "ωB97M-V_limited_at_300_°C_by": "a saddle", "ωB97M-V_tunnelling_factor_at_the_highest_saddle": [1.0, 1.0, 1.0, 1.0]}, "doubts": ["An open 5d shell has strong spin–orbit coupling, which is left out, and can move these energies by tens of kJ/mol.", "Some of these results are doubtful; see the notes after them."], "notes_on_the_results": {"doubts": ["In ωB97X-D3(BJ) PtCl3F3 has a singlet form at least 71 kJ/mol lower, in which a new Cl–Cl bond has formed and a ligand has left the Pt, so it may not last.", "PtCl4F2 is lower as a singlet in r²SCAN-D4 (33 kJ/mol), but every method's values are for the triplet.", "In ωB97X-D3(BJ) PtCl4F2 has a singlet form at least 63 kJ/mol lower, in which a new Cl–Cl bond has formed and a ligand has left the Pt, so it may not last.", "Its highest saddle lies below the free reactants in electronic energy, where transition-state theory overstates the rate. No barrier was sought on the way into the complex before it."]}, "run_times": ["search over shapes, conformers and spins, with the learned potential OrbMol-v2, 4 runs (2 to 7 atoms): 10 to 30 s each on 4 vCPUs (AMD EPYC, Intel Xeon).", "ωB97X-D3(BJ) relaxations and vibrations, and single points in four functionals, in PySCF, 2 runs (7 atoms): 11,189 to 12,457 s each on 16 vCPUs (AMD EPYC).", "ωB97X-D3(BJ) relaxations and vibrations, and single points in four functionals, in PySCF, 2 runs (2 atoms): 8 to 10 s each on 4 vCPUs (AMD EPYC).", "search for a reaction's path, with the learned potential OrbMol-v2, 2 runs (9 atoms): 236 to 327 s each on 16 vCPUs (AMD EPYC, Intel Xeon).", "ωB97X-D3(BJ) saddle search and vibrations, and single points in four functionals, in PySCF, 2 runs (9 atoms): 5,867 to 6,831 s each on 8 vCPUs (AMD EPYC).", "ωB97X-D3(BJ) relaxation of a complex, its vibrations, and single points in four functionals, in PySCF, 5 runs (9 atoms): 1,996 to 3,928 s each on 8 vCPUs (AMD EPYC).", "CCSD(T) in a triple-zeta basis, and MP2 in that and a quadruple-zeta one, in PySCF, 4 runs (7 to 9 atoms): 5,914 to 23,182 s each on 32 vCPUs (AMD EPYC).", "ωB97X-D3(BJ) single points along a path, and a saddle search from its top, in PySCF (9 atoms): 19,037 s on 8 vCPUs (AMD EPYC).", "CCSD(T) in a triple-zeta basis, and MP2 in that and a quadruple-zeta one, in PySCF (7 atoms): 6,968 s on 16 vCPUs (Intel Xeon).", "CCSD(T) in a triple-zeta basis, and MP2 in that and a quadruple-zeta one, in PySCF, 2 runs (2 atoms): 4 s each on 4 vCPUs (AMD EPYC)."]}